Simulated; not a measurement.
{"series": "Single impacts of Ar at 75 eV on bare faces of the class: metal, along the normal, aimed at a point 0.1 Å from the highest atom of the first element in the host's formula", "what_changes": "the material or face, and with it the cell", "about": "These values are gathered from the members' own records, and the series may have further members that aren't given here. A pair of members is compared in the methods that have both. The methods disagree on it if two put it in opposite orders, each by more than any stated margin, and it's otherwise too close to tell if one is within that margin. Signs are counted likewise. A percentage is null where the mean size is within the margin. Agreement between methods doesn't show that they're right.", "quantities": [{"quantity": "the share of its energy that the projectile takes away, in %", "methods_and_checks": ["Each value is from one trajectory of a neutral atom into a slab at rest, by Born–Oppenheimer dynamics in VASP in the functional that is named. In r²SCAN this method passed our check against measured scattering and trapping of noble gases on Pt and W, which doesn't test damage or sputtering. The periodic cells are small, which can change what leaves and the damage. Such cells were tested against much larger ones with Ar, on a learned potential. Where either cell lost an atom off its top, both lost as many in about 70%. The counts of broken bonds differed by 28% of their mean. Bonds are judged by distance."], "members": [{"member": "bare Cu(111)", "note": "In r²SCAN: The Ar is reflected, and keeps 7.16 eV (9.5% of its energy). Nothing else leaves within 531 fs. Once relaxed, atoms of the slab that have moved by over 1 Å: 5 Cu (the deepest began 4.2 Å beneath the host's top), of which 4 took a like atom's place. The furthest move is 4.37 Å. Bonds between its remaining atoms that are broken: 31 Cu–Cu. New ones: 26 Cu–Cu (2.49 to 2.62 Å). Its own record lists a doubt.", "r²SCAN": 9.5}, {"member": "bare Mo(110)", "note": "In r²SCAN: The Ar is reflected, and keeps 16.51 eV (22.0% of its energy). Nothing else leaves within 701 fs. Once relaxed, atoms of the slab that have moved by over 1 Å: 3 Mo (the deepest began 2.1 Å beneath the host's top), of which 2 took a like atom's place. The furthest move is 2.64 Å. Bonds between its remaining atoms that are broken: 16 Mo–Mo. New ones: 10 Mo–Mo (2.66 to 3.21 Å). Its own record lists a doubt.", "r²SCAN": 22.0}, {"member": "bare Ru(0001)", "note": "In r²SCAN: The Ar is reflected, and keeps 18.42 eV (24.6% of its energy). Nothing else leaves within 564 fs. Once relaxed, atoms of the slab that have moved by over 1 Å: 3 Ru (the deepest began 2.0 Å beneath the host's top), of which 1 took a like atom's place. The furthest move is 3.93 Å. Bonds between its remaining atoms that are broken: 20 Ru–Ru. New ones: 7 Ru–Ru (2.37 to 3.09 Å). Its own record lists a doubt.", "r²SCAN": 24.6}, {"member": "bare W(110)", "note": "In r²SCAN: The Ar is reflected, and keeps 34.79 eV (46.4% of its energy). Nothing else leaves within 703 fs. Once relaxed, atoms of the slab that have moved by over 1 Å: 2 W (the deepest began 2.2 Å beneath the host's top), of which 1 took a like atom's place. The furthest move is 2.85 Å. Bonds between its remaining atoms that are broken: 13 W–W. New ones: 4 W–W (2.71 to 3.19 Å). Its own record lists a doubt.", "r²SCAN": 46.4}]}, {"quantity": "the projectile's greatest depth beneath the host's highest atom, in Å", "methods_and_checks": ["Each value is from one trajectory of a neutral atom into a slab at rest, by Born–Oppenheimer dynamics in VASP in the functional that is named. In r²SCAN this method passed our check against measured scattering and trapping of noble gases on Pt and W, which doesn't test damage or sputtering."], "members": [{"member": "bare Cu(111)", "note": "Its own record lists a doubt.", "r²SCAN": -0.95}, {"member": "bare Mo(110)", "note": "Its own record lists a doubt.", "r²SCAN": -1.09}, {"member": "bare Ru(0001)", "note": "Its own record lists a doubt.", "r²SCAN": -1.08}, {"member": "bare W(110)", "note": "Its own record lists a doubt.", "r²SCAN": -1.15}]}, {"quantity": "the greatest kinetic energy of any of the slab's atoms, in eV", "methods_and_checks": ["Each value is from one trajectory of a neutral atom into a slab at rest, by Born–Oppenheimer dynamics in VASP in the functional that is named. In r²SCAN this method passed our check against measured scattering and trapping of noble gases on Pt and W, which doesn't test damage or sputtering."], "members": [{"member": "bare Cu(111)", "note": "Its own record lists a doubt.", "r²SCAN": 62.51}, {"member": "bare Mo(110)", "note": "Its own record lists a doubt.", "r²SCAN": 54.37}, {"member": "bare Ru(0001)", "note": "Its own record lists a doubt.", "r²SCAN": 51.92}, {"member": "bare W(110)", "note": "Its own record lists a doubt.", "r²SCAN": 38.63}]}, {"quantity": "the potential energy at the step with the greatest force on the projectile, in eV", "methods_and_checks": ["Single points in VASP on structures from one r²SCAN trajectory for each member, counted from the slab at rest and the projectile far away. All the methods share those structures, and what an impact leaves is partly chance, so their agreement doesn't make a jump between members a trend. No such energy has been checked against a measurement."], "members": [{"member": "bare Cu(111)", "note": "Its own record lists a doubt.", "r²SCAN": 46.75, "r²SCAN+rVV10": 46.54, "PBEsol": 45.75, "RPBE": 47.78}, {"member": "bare Mo(110)", "note": "Its own record lists a doubt.", "r²SCAN": 54.2, "r²SCAN+rVV10": 54.02, "PBEsol": 52.87, "RPBE": 54.78}, {"member": "bare Ru(0001)", "note": "Its own record lists a doubt.", "r²SCAN": 55.27, "r²SCAN+rVV10": 55.07, "PBEsol": 54.17, "RPBE": 56.18}, {"member": "bare W(110)", "note": "Its own record lists a doubt.", "r²SCAN": 62.87, "r²SCAN+rVV10": 62.67, "PBEsol": 61.63, "RPBE": 63.8}], "agreement": {"margin": 0.2, "all methods": {"on_each_member's_sign": {"agree": 4, "disagree": 0}, "on_each_pair's_order": {"agree": 6, "disagree": 0}}, "r²SCAN+rVV10 against r²SCAN": {"on_each_member's_sign": {"agree": 4, "disagree": 0}, "on_each_pair's_order": {"agree": 6, "disagree": 0}, "mean_difference": -0.197, "mean_absolute_difference_as_percent_of_the_mean_size": 0.4, "mean_absolute_difference_in_changes_between_members_as_percent_of_their_mean_size": 0.2}, "PBEsol against r²SCAN": {"on_each_member's_sign": {"agree": 4, "disagree": 0}, "on_each_pair's_order": {"agree": 6, "disagree": 0}, "mean_difference": -1.17, "mean_absolute_difference_as_percent_of_the_mean_size": 2.1, "mean_absolute_difference_in_changes_between_members_as_percent_of_their_mean_size": 2.3}, "RPBE against r²SCAN": {"on_each_member's_sign": {"agree": 4, "disagree": 0}, "on_each_pair's_order": {"agree": 6, "disagree": 0}, "mean_difference": 0.862, "mean_absolute_difference_as_percent_of_the_mean_size": 1.6, "mean_absolute_difference_in_changes_between_members_as_percent_of_their_mean_size": 2.8}}}, {"quantity": "the lasting energy of the relaxed slab and of all that left it, in eV", "methods_and_checks": ["Single points in VASP on structures from one r²SCAN trajectory for each member, counted from the slab at rest and the projectile far away. All the methods share those structures, and what an impact leaves is partly chance, so their agreement doesn't make a jump between members a trend. No such energy has been checked against a measurement. The periodic cells are small, which can change what leaves and the damage. Such cells were tested against much larger ones with Ar, on a learned potential. Where either cell lost an atom off its top, both lost as many in about 70%. The counts of broken bonds differed by 28% of their mean. Bonds are judged by distance."], "members": [{"member": "bare Cu(111)", "note": "One k-point couples the damage to its periodic images, so each method's value includes +0.20 eV, by which a shifted 2×2 mesh changes r²SCAN's on the same structures. Its own record lists a doubt.", "r²SCAN": 1.84, "r²SCAN+rVV10": 1.93, "PBEsol": 1.96, "RPBE": 1.35}, {"member": "bare Mo(110)", "note": "One k-point couples the damage to its periodic images, so each method's value includes +0.54 eV, by which a shifted 2×2 mesh changes r²SCAN's on the same structures. Its own record lists a doubt.", "r²SCAN": 2.99, "r²SCAN+rVV10": 3.08, "PBEsol": 3.06, "RPBE": 2.81}, {"member": "bare Ru(0001)", "note": "One k-point couples the damage to its periodic images, so each method's value includes -0.51 eV, by which a shifted 2×2 mesh changes r²SCAN's on the same structures. Its own record lists a doubt.", "r²SCAN": 5.93, "r²SCAN+rVV10": 6.21, "PBEsol": 6.5, "RPBE": 5.43}, {"member": "bare W(110)", "note": "One k-point couples the damage to its periodic images, so each method's value includes +0.13 eV, by which a shifted 2×2 mesh changes r²SCAN's on the same structures. Its own record lists a doubt.", "r²SCAN": 4.73, "r²SCAN+rVV10": 4.94, "PBEsol": 4.76, "RPBE": 4.08}], "agreement": {"margin": 0.3, "all methods": {"on_each_member's_sign": {"agree": 4, "disagree": 0}, "on_each_pair's_order": {"agree": 6, "disagree": 0}}, "r²SCAN+rVV10 against r²SCAN": {"on_each_member's_sign": {"agree": 4, "disagree": 0}, "on_each_pair's_order": {"agree": 6, "disagree": 0}, "mean_difference": 0.167, "mean_absolute_difference_as_percent_of_the_mean_size": 4.3, "mean_absolute_difference_in_changes_between_members_as_percent_of_their_mean_size": 4.9}, "PBEsol against r²SCAN": {"on_each_member's_sign": {"agree": 4, "disagree": 0}, "on_each_pair's_order": {"agree": 6, "disagree": 0}, "mean_difference": 0.197, "mean_absolute_difference_as_percent_of_the_mean_size": 5.1, "mean_absolute_difference_in_changes_between_members_as_percent_of_their_mean_size": 11.9}, "RPBE against r²SCAN": {"on_each_member's_sign": {"agree": 4, "disagree": 0}, "on_each_pair's_order": {"agree": 6, "disagree": 0}, "mean_difference": -0.455, "mean_absolute_difference_as_percent_of_the_mean_size": 11.7, "mean_absolute_difference_in_changes_between_members_as_percent_of_their_mean_size": 10.1}}}]}